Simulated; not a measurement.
{"formula": "Ba5Pt2GaO11", "space_group": "Pnma", "property": "magnetic ground state among collinear orders", "method": {"name": "r²SCAN", "program": "dft", "known_error": "On oxides and halides that come out as metals without a U in our tests, it told rightly whether a magnet has a net moment or is an antiferromagnet in 25 of 44, and gave moments to 32 of 38 that have no magnetic order. Its competing phases and elements may have used any of our builds. Put on one zero, their energies agreed within 0.13 meV per atom in nine of ten, but about one magnetic run in fifty ended in another state."}, "notes": ["The moments are spins alone, and a site's is that within a sphere whose radius is about 0.4 of its atom's shortest bond.", "A label such as Pt1 counts that element's sites, in the structure's order.", "The values with spin–orbit coupling rest on a further run, with no atom moved and the spins started along c. All the others leave it out.", "Without a U, r²SCAN can turn an insulating oxide or halide with moments into a metal.", "r²SCAN can give a metal moments that are too large, or that the real one lacks, and can choose the wrong order."], "caution": "Some of these results are doubtful; see the notes after them.", "structure": {"cell": {"a": 19.091, "b": 5.807, "c": 11.153}, "sites": [["Ba", "4c", 0.0278, 0.25, 0.1037], ["Ba", "4c", 0.0685, 0.25, 0.4743], ["Ba", "4c", 0.2464, 0.25, 0.8767], ["Ba", "4c", 0.3292, 0.25, 0.5514], ["Ba", "4c", 0.3636, 0.25, 0.1945], ["Pt", "4c", 0.0672, 0.25, 0.795], ["Pt", "4c", 0.434, 0.25, 0.7987], ["Ga", "4c", 0.1923, 0.25, 0.2445], ["O", "4c", 0.1507, 0.25, 0.6907], ["O", "4c", 0.2327, 0.25, 0.0981], ["O", "4c", 0.2531, 0.25, 0.3676], ["O", "4c", 0.4082, 0.25, 0.9708], ["O", "4c", 0.4711, 0.25, 0.6245], ["O", "8d", 0.0135, 0.0237, 0.6823], ["O", "8d", 0.1014, 0.0151, 0.9053], ["O", "8d", 0.1374, 0.5094, 0.2568]], "relaxed_in": "r²SCAN", "starting_structure": "a guess, made by putting other elements into another crystal's structure, and relaxing or resizing it with learned potentials"}, "values": {"magnetic_order": "ferromagnetic", "kind_of_order_is_decided_in_this_method": false, "net_moment_μB_per_formula_unit": 1.0, "magnetisation_T": 0.038, "site_moments_μB": {"Pt1": 0.23, "Pt2": 0.07, "O1": 0.13, "O4": 0.06, "O5": 0.05, "O6": 0.03, "O7": 0.1}, "spin_polarisation_at_fermi_level_percent": -97, "whole_band_gap_of_the_insulating_spin_eV": 2.49, "with_spin_orbit": {"sizes_of_spin_moments_μB": {"Pt": 0.07}, "net_spin_moment_μB_per_formula_unit": 0.39}, "without_it_on_the_same_k_points": {"sizes_of_spin_moments_μB": {"Pt": {"from": 0.07, "to": 0.23}}, "net_spin_moment_μB_per_formula_unit": 1.0}, "list_of_orders": [{"order": "parallel spins", "energy_meV_per_magnetic_atom": 0}, {"order": "spins opposed in none of the Pt1–Pt1 pairs at 5.81 Å, none at 5.99 Å and all at 9.39 Å", "energy_meV_per_magnetic_atom": 1.2}, {"order": "spins opposed in none of the Pt1–Pt1 pairs at 5.81 Å, all at 5.99 Å and half at 9.39 Å", "energy_meV_per_magnetic_atom": 14.6}, {"order": "spins opposed in all of the Pt1–Pt1 pairs at 5.81 Å, half at 5.99 Å and half at 9.39 Å", "energy_meV_per_magnetic_atom": 15.9}]}, "ground_state": {"method": "r²SCAN", "program": "dft", "energy_above_hull_meV_per_atom": 1}, "notes_on_the_results": {"notes": ["By their coarse meshes of k-points, the list's energies can be several meV off.", "The polarisation is averaged over about 0.1 eV, and is negative since it favours the minority spin.", "The magnetic order is undecided, since the lowest states are too close to rank with confidence. One of them has opposed spins and no net moment, and the values are for another.", "This is the lowest state found from ten collinear starts. The list's distances and energies, per magnetic atom, are from rougher runs with fewer k-points, on the structure relaxed from parallel spins. With the full k-points, and relaxed only where that promised a gain, the best other state lies 1.4 meV per magnetic atom higher. The list leaves out further states, from +18.2 up. The atoms that count as magnetic here are half of the Pt.", "The ground state's Fermi level lies about 0.1 eV below a gap of about 2.2 eV, with 4 holes between them for every 76 atoms. It is a half-metal, with its gap in the majority spin."]}}